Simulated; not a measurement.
{"subject": "Segregation of Si to the (10-12)[1-210] symmetric tilt boundary of Ru (hcp)", "series": ["Guests at the (10-12)[1-210] symmetric tilt boundary of Ru (hcp), in which the guest changes", "Si at the grain boundaries of Ru (hcp), in which the boundary changes", "Si at the (10-12)[1-210] symmetric tilt boundary of hcp metals, in which the host changes"], "method": "Plane-wave PAW r²SCAN, at a cutoff of 450 eV, with no spin–orbit coupling, zero-point energy or entropy. The periodic cell has 128 sites and one guest for every 0.69 nm² of the boundary, 8.3 Å from its images. Its size is fixed, and its second boundary, whose atoms are held, is 12.7 Å away. The learned potential PET-MAD proposed forms at the boundary from 55 starts. r²SCAN relaxed 7 of those forms, mostly the likeliest to be lowest. The perfect crystal, in a cell of 96 sites, was searched likewise. The starts had the guest both on sites and in holes, and an atom that it replaces goes to the perfect crystal. A guest beside a vacancy wasn't tried, and a large one may lie lower there. Relaxations ran to 0.015 eV/Å, looser than the program's default, on 6 k-points with a Gaussian smearing of 0.25 eV. Each energy is a single point on 36 k-points, at a smearing of 0.15 eV, with a search for lower electronic states, extrapolated to no smearing. In those the program solves a few k-points and interpolates to the rest, which isn't its default, and the search's trials take a coarser mesh. The other cells' meshes are about as dense. The other methods are such single points on r²SCAN's lowest structures, scaled to their own volume of Ru: PBEsol (360 eV, lengths × 0.9954) and RPBE (360 eV, lengths × 1.0116). Neighbours are an element's atoms up to 1.25 times as far as its nearest. A segregation energy is a form's energy less that of the guest's lowest form in the perfect crystal, so a negative one means that the boundary binds it. Whether the guest would dissolve or precipitate isn't tested.", "known_errors": "In our tests on 14 cases in metals, twice the area moved the lowest segregation energy by 0.04 eV on average (6% of the mean size, and at most 0.20 eV), and the change in the work of separation by 0.05 eV on average (5% of the mean size, and at most 0.39 eV). Harder searches on other potentials found a form over 0.05 eV lower, in the bulk or at the boundary, in none of 40 random cases, and on the faces in 1 of 40.", "lab_check": "This sort missed its lab check, of segregation energies in metals. Differences between guests' enthalpies in one metal were off by 0.43 eV, or 139% of their measured size. The median of three of our higher-energy boundaries stood for a polycrystal. Ours is the lowest site's energy at 0 K, while a measurement is made hot, and averages over many sites.", "clean_boundary": {"method": "r²SCAN", "crystal": "hcp", "disorientation_deg": 84.59, "energy_J_m2": 0.97, "excess_volume_A": 0.09, "work_of_separation_J_m2": 5.69, "roomiest_hole_radius_A": 1.89, "roomiest_hole_radius_in_the_bulk_A": 1.89, "repeat_in_coincidence_cells": 1, "found_by": "A search of 2,447 trials on interatomic potentials, ranked by the learned PET-MAD, varied the grains' slide, the boundary's number of atoms and its repeat, at the crystal's composition. r²SCAN relaxed the lowest candidates, and this is the lowest of those that ended soundly, or the simplest that ties with it."}, "in_the_perfect_crystal": [{"form": "in place of Ru", "r²SCAN": {"site_without_the_guest": {"neighbours": "12 Ru at a mean 2.67 Å", "Voronoi_volume_A3": 13.5}, "guest_to_neighbours_A": {"Ru": [2.64, 2.64, 2.64, 2.64, 2.64, 2.64, 2.71, 2.71, 2.71, 2.71, 2.71, 2.71]}, "guest_Voronoi_volume_A3": 13.5, "largest_move_of_the_host_A": 0.02, "guest_Bader_charge_e": 0.35}}], "at_the_boundary": [{"form": "in place of Ru, on the plane (the tightest site)", "such_places_per_nm2": 5.84, "r²SCAN": {"site_without_the_guest": {"neighbours": "11 Ru at a mean 2.61 Å", "Voronoi_volume_A3": 12.9}, "guest_to_neighbours_A": {"Ru": [2.51, 2.51, 2.51, 2.51, 2.57, 2.57, 2.57, 2.57, 2.63, 2.78, 2.78]}, "guest_Voronoi_volume_A3": 12.6, "largest_move_of_the_host_A": 0.08, "guest_Bader_charge_e": 0.49, "segregation_energy_eV": -1.07}}, {"form": "in place of Ru, 1.9 Å from the plane", "such_places_per_nm2": 11.68, "r²SCAN": {"site_without_the_guest": {"neighbours": "12 Ru at a mean 2.69 Å", "Voronoi_volume_A3": 13.6}, "guest_to_neighbours_A": {"Ru": [2.51, 2.51, 2.53, 2.55, 2.55, 2.64, 2.64, 2.71, 2.71, 2.87, 3.05, 3.06]}, "guest_Voronoi_volume_A3": 13.5, "largest_move_of_the_host_A": 0.08, "guest_Bader_charge_e": 0.44, "segregation_energy_eV": -0.39}}, {"form": "in place of Ru, 2.9 Å from the plane", "such_places_per_nm2": 11.68, "r²SCAN": {"site_without_the_guest": {"neighbours": "12 Ru at a mean 2.68 Å", "Voronoi_volume_A3": 13.6}, "guest_to_neighbours_A": {"Ru": [2.55, 2.55, 2.6, 2.6, 2.6, 2.63, 2.64, 2.74, 2.74, 2.74, 2.74, 3.11]}, "guest_Voronoi_volume_A3": 13.5, "largest_move_of_the_host_A": 0.14, "guest_Bader_charge_e": 0.38, "segregation_energy_eV": -0.31}}, {"form": "in place of Ru, 1.3 Å from the plane", "such_places_per_nm2": 11.68, "r²SCAN": {"site_without_the_guest": {"neighbours": "12 Ru at a mean 2.68 Å", "Voronoi_volume_A3": 13.6}, "guest_to_neighbours_A": {"Ru": [2.57, 2.57, 2.63, 2.64, 2.64, 2.64, 2.64, 2.73, 2.73, 2.74, 2.74, 2.95]}, "guest_Voronoi_volume_A3": 13.6, "largest_move_of_the_host_A": 0.08, "guest_Bader_charge_e": 0.36, "segregation_energy_eV": -0.2}}, {"form": "in place of Ru, 3.4 Å from the plane", "such_places_per_nm2": 11.68, "r²SCAN": {"site_without_the_guest": {"neighbours": "12 Ru at a mean 2.68 Å", "Voronoi_volume_A3": 13.6}, "guest_to_neighbours_A": {"Ru": [2.61, 2.64, 2.64, 2.65, 2.67, 2.67, 2.71, 2.71, 2.71, 2.71, 2.73, 2.73]}, "guest_Voronoi_volume_A3": 13.6, "largest_move_of_the_host_A": 0.05, "guest_Bader_charge_e": 0.36, "segregation_energy_eV": -0.06}}, {"form": "in place of Ru, on the plane (the roomiest site)", "such_places_per_nm2": 5.84, "r²SCAN": {"site_without_the_guest": {"neighbours": "13 Ru at a mean 2.79 Å", "Voronoi_volume_A3": 14.8}, "guest_to_neighbours_A": {"Ru": [2.57, 2.64, 2.64, 2.65, 2.65, 2.65, 2.65, 2.97, 2.97, 2.99, 2.99, 3.0, 3.0]}, "guest_Voronoi_volume_A3": 14.7, "largest_move_of_the_host_A": 0.09, "guest_Bader_charge_e": 0.33, "segregation_energy_eV": 0.24}}], "lowest_form": {"segregation_energy_eV": {"r²SCAN": -1.07, "PBEsol": -1.08, "RPBE": -1.0}, "agreement": "The methods agree on the sign. In r²SCAN, PBEsol and RPBE the boundary binds the guest. They span 0.08 eV, or 7% of the largest."}, "cohesion": {"method": "The cell is parted at the weakest cut that was found for the clean boundary (others may be as weak) by 13 Å of vacuum, with a dipole correction, and relaxed. The change in the work of separation is the guest's energy on the faces less that in its lowest form at the boundary (Rice and Wang's measure), so a positive one strengthens it and a negative one embrittles it. This is ideal brittle parting, with no plasticity, and it matters only as far as the guest gathers there. r²SCAN relaxed 4 of the potential's forms on the faces.", "lab_check": "This sort passed its lab check, of the sign of a guest's effect on cohesion in metals. Most of those measurements are loose, and the size of the change is unchecked.", "with_the_guest_in_its_lowest_form_on_or_just_under_either_face": {"form": "added, 0.3 Å beyond the outermost plane of a face", "r²SCAN": {"guest_to_neighbours_A": {"Ru": [2.42, 2.42, 2.49, 2.49, 2.55]}, "largest_move_of_the_host_A": 0.09, "guest_Bader_charge_e": 0.32, "change_in_work_function_eV": 0.04, "segregation_energy_eV": -1.66}, "change_in_work_of_separation_eV_per_guest": {"r²SCAN": -0.59, "PBEsol": -0.58, "RPBE": -0.48}, "at_this_coverage": {"r²SCAN": {"J_m2": -0.14, "percent_of_the_clean_work": -2.4}}, "agreement": "The methods agree on the sign. In r²SCAN, PBEsol and RPBE it lowers the work of separation of the boundary. They span 0.11 eV, or 19% of the largest."}, "with_the_guest_left_where_that_cut_finds_it": {"form": "in place of Ru, 1.0 Å beneath the outermost plane of a face, though open to the vacuum", "r²SCAN": {"site_without_the_guest": {"neighbours": "9 Ru at a mean 2.64 Å"}, "guest_to_neighbours_A": {"Ru": [2.51, 2.52, 2.58, 2.58, 2.61, 2.61, 2.73, 2.73, 2.74]}, "largest_move_of_the_host_A": 0.06, "guest_Bader_charge_e": 0.34, "change_in_work_function_eV": -0.08, "segregation_energy_eV": -1.02}, "change_in_work_of_separation_eV_per_guest": {"r²SCAN": 0.05, "PBEsol": 0.05, "RPBE": 0.06}, "at_this_coverage": {"r²SCAN": {"J_m2": 0.01, "percent_of_the_clean_work": 0.2}}, "agreement": "In RPBE it raises the work of this parting, which isn't the easiest. In r²SCAN and PBEsol the value is within 0.05 eV of zero. They span 0.01 eV, or 17% of the largest."}}, "structure": {"about": "The lowest form at the boundary, relaxed in r²SCAN, in Å, from the guest outwards. The boundary is normal to z.", "cell": [[5.408, 6.333, 0.0], [-5.408, 6.333, 0.0], [0.0, 0.0, 25.388]], "atoms": "Si 0.00 0.00 0.00; Ru 1.33 0.94 -1.90; Ru -1.33 0.95 1.90; Ru 1.33 0.95 1.90; Ru -1.33 0.94 -1.90; Ru 1.34 -1.75 -1.31; Ru -1.34 -1.75 -1.31; Ru 1.34 -1.75 1.31; Ru -1.34 -1.75 1.31; Ru 0.00 2.63 0.00; Ru -2.78 0.08 0.00; Ru 2.78 0.08 0.00; Ru 0.00 -0.79 3.42; Ru 0.00 -0.79 -3.42; Ru 0.00 -3.66 0.00; Ru -2.70 2.67 0.00; Ru 2.70 2.67 0.00; Ru 0.00 2.94 -2.90; Ru 0.00 2.94 2.90; Ru 2.70 -0.80 3.43; Ru -2.70 -0.80 3.43; Ru 2.70 -0.80 -3.43; Ru -2.70 -0.80 -3.43; Ru 0.00 -3.37 -2.91; Ru 0.00 -3.37 2.91; Ru 4.07 0.97 -1.96; Ru -4.07 0.97 -1.96; Ru 4.07 0.97 1.96; Ru -4.07 0.97 1.96; Ru 1.35 1.20 4.51; Ru -1.35 1.20 4.51; Ru 1.35 1.20 -4.51; Ru -1.35 1.20 -4.51; Ru -1.35 4.56 1.31; Ru 1.35 4.56 1.31; Ru -1.35 4.56 -1.31; Ru 1.35 4.56 -1.31; Ru 2.70 2.95 -2.89; Ru -2.71 2.95 -2.89; Ru 2.70 2.95 2.90; Ru -2.70 2.95 2.90; Ru 1.35 -2.55 5.02; Ru -1.36 -2.55 5.02; Ru 1.35 -2.55 -5.02; Ru -1.36 -2.55 -5.02; Ru 0.00 -0.54 -6.06; Ru 0.00 -0.54 6.06; Ru 4.05 1.19 4.53; Ru 4.05 1.19 -4.53; Ru -4.06 1.19 -4.53; Ru -4.06 1.19 4.53; Ru 0.00 -6.25 0.00; Ru 1.35 3.78 -5.01; Ru -1.36 3.78 -5.01; Ru 1.35 3.78 5.01; Ru -1.35 3.78 5.01; Ru 0.00 5.53 3.44; Ru 0.00 5.53 -3.44; Ru 2.70 -0.54 -6.07; Ru -2.71 -0.54 -6.07; Ru 2.70 -0.54 6.07; Ru -2.71 -0.54 6.07; Ru 0.00 2.05 6.59; Ru 0.00 2.05 -6.60; Ru 2.70 2.06 6.61; Ru -2.70 2.06 6.61; Ru 2.70 2.06 -6.61; Ru -2.70 2.06 -6.61; Ru 0.00 -4.27 6.61; Ru 0.00 -4.27 -6.61; Ru 1.35 -2.26 -7.66; Ru 1.35 -2.26 7.66; Ru -1.35 -2.26 -7.66; Ru -1.35 -2.26 7.66; Ru 1.35 0.33 -8.16; Ru 1.35 0.33 8.16; Ru -1.35 0.33 8.16; Ru -1.35 0.33 -8.16; Ru 0.00 5.79 -6.06; Ru 0.00 5.79 6.06; Ru 1.35 4.07 7.66; Ru 1.35 4.07 -7.66; Ru -1.35 4.07 7.66; Ru -1.35 4.07 -7.66; Ru 4.05 0.33 -8.16; Ru 4.05 0.33 8.16; Ru -4.06 0.33 8.16; Ru -4.06 0.33 -8.16; Ru 0.00 2.32 -9.24; Ru 0.00 2.32 9.24; Ru 0.00 -1.43 9.77; Ru 0.00 -1.43 -9.77; Ru 2.70 2.32 -9.24; Ru -2.71 2.32 -9.24; Ru 2.70 2.32 9.25; Ru -2.71 2.32 9.25; Ru 0.00 -4.01 -9.24; Ru 0.00 -4.01 9.25; Ru 2.70 -1.43 9.77; Ru -2.71 -1.43 9.77; Ru 2.70 -1.43 -9.77; Ru -2.71 -1.43 -9.77; Ru 1.35 0.57 -10.74; Ru 1.35 0.57 10.74; Ru -1.35 0.57 -10.74; Ru -1.35 0.57 10.74; Ru 0.00 4.90 9.77; Ru 0.00 4.90 -9.77; Ru 4.05 0.57 -10.74; Ru 4.05 0.57 10.74; Ru -4.06 0.57 -10.74; Ru -4.06 0.57 10.74; Ru 1.35 -3.03 -11.38; Ru 1.35 -3.03 11.39; Ru -1.35 -3.03 -11.38; Ru -1.35 -3.03 11.39; Ru 1.35 3.30 -11.38; Ru 1.35 3.30 11.39; Ru -1.35 3.30 -11.38; Ru -1.35 3.30 11.39; Ru 0.00 -1.14 -12.69; Ru 0.00 1.45 -12.69; Ru 2.70 -1.14 -12.69; Ru -2.71 -1.14 -12.69; Ru 2.70 1.45 -12.69; Ru -2.71 1.45 -12.69; Ru 0.00 -4.89 -12.69; Ru 0.00 5.19 -12.69"}, "run_times": ["relaxations with the learned potential PET-MAD, which propose the guest's sites, 3 runs (96 to 128 atoms): 144 to 384 s each on 16 vCPUs (AMD EPYC).", "r²SCAN relaxation, 14 runs (96 to 129 atoms): 79 to 581 s each on 8 vCPUs (AMD EPYC).", "r²SCAN single point, with a search for lower electronic states, in the DFT code, 2 runs (96 atoms): 659 to 755 s each on 8 vCPUs (AMD EPYC).", "PBEsol stresses of the perfect crystal, for its lattice, in the DFT code (2 atoms): 13 s on 16 vCPUs (AMD EPYC).", "PBEsol single point, with a search for lower electronic states, in the DFT code, 2 runs (96 atoms): 295 to 334 s each on 8 vCPUs (AMD EPYC).", "RPBE stresses of the perfect crystal, for its lattice, in the DFT code (2 atoms): 13 s on 16 vCPUs (AMD EPYC).", "RPBE single point, with a search for lower electronic states, in the DFT code, 2 runs (96 atoms): 255 to 441 s each on 8 vCPUs (AMD EPYC).", "r²SCAN single point, with a search for lower electronic states, in the DFT code (128 atoms): 493 s on 16 vCPUs (AMD EPYC).", "r²SCAN single point, with a search for lower electronic states, in the DFT code, 2 runs (128 atoms): 43 to 83 s each on one H100.", "r²SCAN single point, with a search for lower electronic states, in the DFT code, 8 runs (128 to 129 atoms): 39 to 73 s each on one H200.", "PBEsol single point, with a search for lower electronic states, in the DFT code, 5 runs (128 to 129 atoms): 19 to 31 s each on one H200.", "RPBE single point, with a search for lower electronic states, in the DFT code, 5 runs (128 to 129 atoms): 20 to 31 s each on one H200.", "r²SCAN relaxation, 5 runs (128 to 129 atoms): 13 to 19 s each on one H200."]}